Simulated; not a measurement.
{"material": "amorphous Sb₂₀Ge₁₁Se₅₁.₁S₁₇.₉", "family": "chalcogenide glasses", "design": {"Ge": 11, "As": 0, "Sb": 20, "Si": 0, "Ga": 0, "chalcogens": {"Se": 74, "S": 26}}, "nominal_atomic_percent": {"Sb": 20, "Ge": 11, "Se": 51.06, "S": 17.94}, "method": "One small cell of this glass. Two learned potentials were used, both NEPs fitted to r²SCAN-D3. The second is the first, fitted further with 1,739 structures of Sb with S, Se or Te. The second quenched this cell from the melt, at the density of its own larger glasses. The first's quench, which is also among the runs, only gave the glass's own record its density. r²SCAN-D3 in the DFT code relaxed the atoms without spin, with the volume held, and HSE06 was run on the result. A gap lies between a cell's highest filled and lowest empty levels at Γ. The gap without tail states leaves about four orbitals per hundred atoms out of each band. The formation energy is from the elements' crystals, with no correction. The quench is many orders of magnitude faster than any real melt's, and the glass has no hydrogen or pores, so a deposited film may be denser or lighter. This composition may crystallise or unmix when it is really melted. The potentials' structures are approximate, which can leave the gaps a little too narrow, and the second's haven't been compared with measurements.", "check_against_measurements": "None of these values has been checked against measurements.", "atoms_in_the_cell": {"Ge": 9, "S": 15, "Sb": 16, "Se": 41}, "shows_crystalline_order": false, "formation_energy_ev_per_atom": -0.154, "r2scan_gap_ev": null, "r2scan_gap_without_tail_states_ev": 1.807, "hse06_gap_ev": null, "hse06_gap_without_tail_states_ev": 2.352, "relaxation": {"converged": true, "largest_force_left_ev_per_angstrom": 0.041}, "structure_from_the_learned_potential": {"cubic_cell_side_angstrom": 13.574, "positions_angstrom": {"Ge": [[7.658, 5.65, 9.828], [3.778, 10.773, 0.153], [0.983, 10.151, 4.659], [6.157, 13.315, 0.52], [4.148, 11.507, 2.504], [8.982, 6.428, 3.683], [4.566, 4.095, 9.476], [12.265, 1.82, 13.019], [9.338, 6.377, 7.315]], "S": [[13.163, 9.804, 10.013], [2.555, 12.902, 3.34], [5.538, 3.095, 0.322], [2.118, 12.088, 5.176], [6.05, 12.74, 2.661], [4.647, 9.711, 3.648], [6.066, 9.984, 9.35], [13.442, 5.233, 7.754], [1.523, 0.256, 10.154], [8.247, 9.085, 0.773], [12.47, 10.588, 5.298], [10.824, 3.045, 0.648], [3.409, 3.116, 11.064], [12.047, 13.34, 7.733], [6.713, 3.636, 10.023]], "Sb": [[12.214, 13.191, 5.27], [1.307, 2.67, 9.854], [6.93, 12.168, 8.63], [8.871, 5.072, 13.06], [3.104, 13.359, 8.276], [10.973, 1.938, 7.84], [10.002, 8.774, 12.6], [2.93, 7.902, 2.543], [9.487, 9.666, 4.301], [4.638, 4.267, 2.44], [9.407, 1.432, 1.922], [6.008, 4.072, 5.907], [4.632, 9.778, 7.343], [0.404, 9.333, 12.391], [1.632, 4.964, 5.964], [0.502, 4.385, 2.025]], "Se": [[8.99, 10.771, 1.936], [7.36, 6.922, 11.821], [7.459, 8.062, 4.454], [1.854, 11.515, 12.564], [1.95, 6.289, 10.511], [9.667, 4.932, 5.446], [9.576, 13.17, 5.015], [9.896, 1.775, 10.306], [1.933, 5.992, 0.658], [11.377, 0.32, 11.384], [11.238, 10.838, 10.011], [10.893, 7.746, 3.271], [10.656, 8.383, 7.214], [2.584, 10.834, 8.513], [4.068, 6.444, 9.428], [0.166, 5.959, 4.081], [9.567, 9.448, 9.036], [7.025, 6.765, 7.826], [8.783, 1.082, 6.664], [3.984, 8.435, 0.172], [8.269, 0.502, 13.353], [12.329, 2.5, 4.955], [5.183, 0.109, 9.792], [4.347, 1.285, 0.144], [3.999, 3.078, 7.36], [5.815, 2.45, 3.897], [11.911, 10.186, 0.119], [10.96, 6.525, 13.427], [11.328, 13.182, 2.013], [0.88, 2.405, 5.956], [1.863, 8.322, 5.761], [5.756, 11.489, 12.637], [5.679, 11.97, 6.367], [4.535, 5.923, 4.92], [9.97, 5.296, 9.339], [2.466, 2.888, 2.829], [0.504, 7.057, 8.805], [1.066, 9.712, 2.309], [0.083, 3.447, 12.059], [7.87, 5.178, 1.967], [13.324, 0.535, 1.136]]}}, "structure_relaxed_by_dft": {"cubic_cell_side_angstrom": 13.574, "positions_angstrom": {"Ge": [[7.542, 5.742, 9.324], [3.526, 10.595, 0.281], [0.795, 10.111, 4.906], [5.884, 13.201, 0.219], [3.94, 11.551, 2.52], [8.862, 6.394, 3.117], [4.412, 4.292, 9.024], [12.26, 1.777, 12.819], [9.412, 6.019, 6.746]], "S": [[13.305, 10.589, 9.976], [2.208, 12.821, 3.323], [5.386, 3.01, 0.801], [1.878, 12.118, 5.212], [5.801, 12.772, 2.404], [4.423, 9.931, 3.945], [7.139, 10.461, 9.147], [0.958, 5.573, 8.307], [1.99, 0.307, 10.72], [8.07, 9.582, 0.81], [12.197, 10.492, 5.347], [10.578, 2.946, 0.183], [3.234, 3.73, 10.783], [12.367, 13.257, 7.772], [6.53, 3.776, 9.539]], "Sb": [[12.015, 12.937, 5.297], [1.312, 2.483, 9.871], [7.343, 12.798, 8.372], [9.001, 5.407, 12.468], [3.465, 13.403, 8.76], [10.758, 1.468, 7.785], [9.611, 9.362, 12.438], [3.098, 8.067, 2.991], [9.344, 9.453, 4.311], [3.974, 3.107, 2.816], [9.257, 1.405, 1.533], [6.3, 3.696, 5.897], [5.187, 10.084, 7.679], [0.041, 9.516, 12.232], [1.984, 6.274, 6.052], [13.554, 4.487, 2.685]], "Se": [[8.871, 10.998, 2.278], [7.3, 7.053, 11.291], [7.262, 7.877, 3.994], [1.489, 11.469, 13.023], [3.135, 7.264, 10.627], [9.391, 4.676, 4.776], [9.356, 12.572, 5.426], [9.947, 1.459, 10.264], [2.329, 4.734, 1.618], [11.455, 0.064, 11.376], [11.208, 10.15, 9.51], [10.75, 7.766, 2.895], [11.167, 7.595, 6.763], [3.282, 10.884, 9.247], [4.322, 6.732, 8.711], [13.422, 6.165, 4.61], [11.072, 7.834, 9.151], [7.24, 6.915, 7.27], [8.68, 1.285, 5.665], [3.67, 8.234, 0.468], [8.134, 0.065, 13.151], [12.23, 3.568, 7.37], [5.698, 0.442, 9.953], [4.348, 1.394, 13.283], [3.946, 3.11, 7.033], [6.56, 1.611, 4.397], [11.636, 10.607, 13.467], [10.904, 7.082, 12.797], [11.311, 13.287, 1.858], [0.624, 2.798, 6.343], [1.656, 8.802, 6.676], [5.199, 11.413, 12.398], [5.664, 12.313, 6.414], [5.272, 5.056, 3.953], [9.715, 4.791, 8.789], [0.201, 2.273, 4.093], [0.902, 7.247, 9.651], [0.908, 9.426, 2.673], [0.006, 3.487, 11.919], [7.983, 5.116, 1.331], [13.271, 0.831, 1.167]]}}, "notes_on_the_results": {"why_null": "Values of r2scan_gap_ev and hse06_gap_ev that aren't known to be sound are left out."}, "run_times": ["the first learned potential's quench at 0.5 K/ps in LAMMPS, 4 melts to a run, 4 runs (399 to 401 atoms): 4,835 to 5,398 s each on 4 vCPUs (Intel Xeon).", "the second learned potential's quench at 0.5 K/ps in LAMMPS, 16 melts to a run: 5,104 s on 16 vCPUs (Intel Xeon).", "the second learned potential's quench of small cells in LAMMPS, 6 cells to a run: 154 s on 8 vCPUs (AMD EPYC).", "r²SCAN-D3 relaxation of the atoms in the DFT code, 6 cells to a run: 513 s on 16 vCPUs (Intel Xeon).", "HSE06 single point, 6 cells to a run: 506 s on 16 vCPUs (Intel Xeon).", "r²SCAN-D3 single point, 6 cells to a run: 155 s on 16 vCPUs (AMD EPYC)."]}